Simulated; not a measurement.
{"material": "P4/nmm Ba₂OTe(001) on Cmcm CaPtO₃(110)", "family": "junctions of semiconductors and insulators", "design": {"substrate": "CaPtO3", "film": "Ba2OTe", "fit": 1}, "method": "One abrupt interface between two stoichiometric slabs in vacuum, at 0 K, with the film strained to the substrate. Indices are on the axes of each space group's standard setting. Each crystal was relaxed beforehand in r²SCAN+rVV10 in VASP. The learned potential PET-MAD ranked its faces and endings, and with D3 chose the arrangement, and but for magnetic metals and some other magnets set the film's thinning and inner displacements and each slab's far face, which DFT holds as they are. r²SCAN+rVV10 in our DFT code (PAW, 480 eV, dipole correction) relaxed up to 6 Å on each side of the interface, and the same atoms of each slab alone, for up to three pairs of endings. The values are those of the pair with the highest work of separation less the cost of its two cuts, which is the potential's less what the bare slabs gain in DFT. Band edges are those of the unstrained bulk crystals in HSE06, plus any spin–orbit shift from r²SCAN in VASP, lined up by the atoms' potentials in each slab's middle, and followed to the interface along any field there.", "check_against_measurements": {"summary": "The valence offsets were compared with published measurements on 103 pairs, whatever face was measured, and the conduction offsets on 40, many of them derived from measured gaps. They were 0.91 and 0.93 eV off (root mean square). Half of the valence offsets were within 0.38 eV, but 19 missed by over 1 eV, and the worst by 3.9 eV. Sorted afterwards, those with a face that is said to be made neutral by a partly filled plane, or with a warning of a field, did no better than predicting no change, and those with a gap of over 6 eV were about 1.2 eV off. The work and the dipole are unchecked. About a fifth of the library was added after this comparison: most of its magnets, ordered alloys and semimetals, every crystal of over 24 atoms, and those with Pr, Nd or a noble gas.", "properties": {"valence offset": {"bar": "missed, with a mean error in a change of 0.92 eV, against a bar of 0.35 and 1.76 for predicting no change", "least_change_taken_as_resolved": "0.95 eV"}, "conduction offset": {"bar": "missed, with a mean error in a change of 0.70 eV, against a bar of 0.35 and 1.42 for predicting no change", "least_change_taken_as_resolved": "0.95 eV"}}}, "known_limit": "Our DFT code often warns that a k-mesh, which is shifted off Γ, lacks the crystal's symmetry. For 107 bulk crystals with that warning, the HSE06 gaps were within 0.1 eV of VASP's. Its effect on the slabs is untested.", "warnings": ["Nothing tests how far the two crystals would react in time, or whether this interface could be grown. Other faces, endings or oxygen contents can give very different values."], "caution": "Some of these results are doubtful; see the notes after them.", "substrate": {"formula": "CaPtO3", "space_group": "Cmcm", "lattice_lengths_A": [3.142, 9.849, 7.357], "face": "(110)", "cells_in_the_ending": 1, "outer_planes_before_relaxing": "O₂, Ca at 0.4 Å, Pt₂O at 1.0 Å, O at 1.4 Å", "on_the_relaxed_bare_face": "each element's outermost atom lies at a depth of 0.0 Å for O, 0.4 Å for Ca and 1.1 Å for Pt", "hse06_gap_eV": 3.11, "r2scan_rvv10_gap_without_spin_orbit_coupling_eV": 1.64, "spin_orbit_coupling_included": true, "bare_ionisation_energy_eV": 6.28, "bare_electron_affinity_eV": 3.17}, "film": {"formula": "Ba2OTe", "space_group": "P4/nmm", "lattice_lengths_A": [5.042, 5.042, 9.982], "face": "(001)", "cells_in_the_ending": 1, "outer_planes_before_relaxing": "Ba, Te at 0.4 Å, O at 2.4 Å", "on_the_relaxed_bare_face": "each element's outermost atom lies at a depth of 0.0 Å for Ba, 0.3 Å for Te and 2.4 Å for O", "note": "The lattice lengths are the unstrained crystal's, and the bare levels the strained film's.", "hse06_gap_eV": 2.42, "r2scan_rvv10_gap_without_spin_orbit_coupling_eV": 2.1, "spin_orbit_coupling_included": true, "bare_ionisation_energy_eV": 4.4, "bare_electron_affinity_eV": 1.99}, "fit": "3 cells of Ba₂OTe(001) on 2 of CaPtO₃(110), with [100] along [1-10], in 76.1 Å² and 208 atoms; the film is strained by +2.5% and −2.7% in the plane and +0.4% along its normal", "values": {"valence_offset_eV": 0.97, "conduction_offset_eV": 0.27, "work_of_separation_J_per_m2": 0.92, "shortest_distance_across_A": 2.63, "interface_dipole_eV": -0.91, "alignment": "staggered (type II), with the lower conduction edge in CaPtO₃ and the higher valence edge in Ba₂OTe"}, "standard_errors": {}, "definitions": {"valence_offset_eV": "The film's valence edge less the substrate's.", "conduction_offset_eV": "The film's conduction edge less the substrate's.", "work_of_separation_J_per_m2": "The energy to part the interface into two relaxed slabs, with the film still strained.", "shortest_distance_across_A": "The shortest distance between an atom of the substrate and one of the film.", "interface_dipole_eV": "How far joining raises the film's levels against the substrate's, from where a common vacuum level puts them."}, "search": ["the learned potential PET-MAD, with D3's dispersion, relaxed 32 placings of 2 pairs of endings, and has a work of separation of 1.03 J/m² for this one", "CaPtO₃ ends, before relaxing and in one cell of its face, in O₂, Ca at 0.4 Å, Pt₂O at 1.0 Å, O at 1.4 Å", "Ba₂OTe ends, before relaxing and in one cell of its face, in Ba, Te at 0.4 Å, O at 2.4 Å"], "other_endings": ["in the same DFT with CaPtO₃ ending in O, O at 0.8 Å, Ca at 1.1 Å, Pt₂O at 1.8 Å (the cut goes through a plane of O₂, and leaves it partly filled, with O), which ranks 0.11 J/m² behind: valence offset +0.64 eV, conduction offset −0.05 eV, dipole −1.71 eV and work of separation 0.98 J/m², with a bare ionisation energy of 6.76 eV for CaPtO₃ and Te–O nearest across (its joined cell's furthest atom, of O, moved 0.61 Å; less sure, for next to no gap in the joined cell and states deep in a bare slab's gap)"], "bonding": "shortest distance across 2.63 Å (Ba–O, the film's atom first); contacts within 1.17 times their covalent radii and 0.7 Å of both atoms' shortest: Ba–O 6.6 per nm² at 2.63–3.07 Å, Te–Ca 2.6 per nm² at 3.23–3.24 Å", "structure": {"cell_A": [[5.169, 0.0, 0.0], [0.0, 14.714, 0.0], [0.0, 0.0, 56.0]], "symbols": "O O Ca O Pt Pt O Ca O O O O Ca O Pt Pt O Ca O O O O Ca O Pt Pt O Ca O O O O Ca O Pt Pt O Ca O O O O Ca O Pt Pt O Ca O O O O Ca O Pt Pt O Ca O O O O Ca O Pt Pt O Ca O O O O Ca O Pt Pt O Ca O O O O Ca O Pt Pt O Ca O O O O Ca O Pt Pt O Ca O O O O Ca O Pt Pt O Ca O O O O Ca O Pt Pt O Ca O O O O Ca O Pt Pt O Ca O O O O Ca O Pt Pt O Ca O O O O Ca O Pt Pt O Ca O O O O Ca O Pt Pt O Ca O O Ba Te O Ba Ba O Te Ba Ba Te O Ba Ba O Te Ba Ba Te O Ba Ba O Te Ba Ba Te O Ba Ba O Te Ba Ba Te O Ba Ba O Te Ba Ba Te O Ba Ba O Te Ba", "substrate_atoms": 160, "positions_from_the_learned_potential_A": [[3.3, 7.21, 6.86], [3.29, 3.85, 6.86], [4.43, 1.85, 7.28], [1.18, 5.52, 7.57], [1.82, 3.72, 8.04], [1.82, 14.68, 8.03], [2.48, 1.85, 8.33], [4.24, 5.53, 8.3], [5.12, 0.32, 9.08], [5.12, 3.36, 9.08], [2.25, 7.06, 9.96], [2.25, 3.98, 9.96], [3.47, 1.84, 10.32], [4.98, 5.52, 10.63], [0.56, 3.68, 10.99], [0.56, 14.71, 10.99], [1.33, 1.84, 11.27], [2.97, 5.52, 11.69], [4.04, 0.35, 12.11], [4.04, 3.33, 12.11], [1.29, 7.01, 12.88], [1.29, 4.03, 12.88], [2.44, 1.84, 13.25], [4.0, 5.52, 13.74], [4.77, 3.68, 13.99], [4.77, 0.0, 13.99], [0.38, 1.84, 14.24], [1.94, 5.52, 14.74], [3.09, 0.35, 15.1], [3.09, 3.33, 15.1], [0.34, 7.01, 15.87], [0.34, 4.03, 15.87], [1.49, 1.84, 16.24], [3.04, 5.52, 16.74], [3.82, 3.68, 16.98], [3.82, 0.0, 16.98], [4.6, 1.84, 17.23], [0.99, 5.52, 17.73], [2.13, 0.35, 18.09], [2.13, 3.33, 18.09], [4.55, 7.01, 18.87], [4.55, 4.03, 18.87], [0.53, 1.84, 19.23], [2.09, 5.52, 19.73], [2.86, 3.68, 19.98], [2.86, 0.0, 19.98], [3.64, 1.84, 20.23], [0.03, 5.52, 20.72], [1.18, 0.35, 21.09], [1.18, 3.33, 21.09], [3.6, 7.01, 21.86], [3.6, 4.03, 21.86], [4.74, 1.84, 22.23], [1.13, 5.52, 22.72], [1.91, 3.68, 22.97], [1.91, 0.0, 22.97], [2.69, 1.84, 23.22], [4.24, 5.52, 23.72], [0.22, 0.35, 24.08], [0.22, 3.33, 24.08], [2.63, 7.03, 24.86], [2.63, 4.0, 24.86], [3.7, 1.84, 25.29], [0.18, 5.52, 25.69], [0.94, 3.67, 25.97], [0.94, 0.0, 25.97], [1.68, 1.84, 26.36], [3.22, 5.51, 26.67], [4.42, 0.28, 26.99], [4.42, 3.39, 26.99], [1.61, 7.04, 27.86], [1.55, 3.99, 27.89], [2.4, 1.84, 28.73], [4.21, 5.55, 28.68], [4.86, 3.67, 28.93], [4.86, 0.01, 28.93], [0.27, 1.84, 29.44], [2.2, 5.63, 29.69], [3.35, 0.1, 30.14], [3.35, 3.58, 30.14], [3.3, 14.56, 6.86], [3.29, 11.2, 6.86], [4.43, 9.21, 7.28], [1.18, 12.88, 7.57], [1.82, 11.08, 8.04], [1.82, 7.33, 8.03], [2.48, 9.2, 8.33], [4.24, 12.88, 8.3], [5.12, 7.68, 9.08], [5.12, 10.72, 9.08], [2.25, 14.42, 9.96], [2.25, 11.33, 9.96], [3.47, 9.2, 10.32], [4.98, 12.87, 10.63], [0.56, 11.04, 10.99], [0.56, 7.36, 10.99], [1.33, 9.2, 11.27], [2.97, 12.87, 11.69], [4.04, 7.7, 12.11], [4.04, 10.69, 12.11], [1.29, 14.37, 12.88], [1.29, 11.38, 12.88], [2.44, 9.2, 13.25], [4.0, 12.87, 13.74], [4.77, 11.04, 13.99], [4.77, 7.36, 13.99], [0.38, 9.2, 14.24], [1.94, 12.87, 14.74], [3.09, 7.7, 15.1], [3.09, 10.69, 15.1], [0.34, 14.37, 15.87], [0.34, 11.38, 15.87], [1.49, 9.2, 16.24], [3.04, 12.87, 16.74], [3.82, 11.04, 16.98], [3.82, 7.36, 16.98], [4.6, 9.2, 17.23], [0.99, 12.87, 17.73], [2.13, 7.7, 18.09], [2.13, 10.69, 18.09], [4.55, 14.37, 18.87], [4.55, 11.38, 18.87], [0.53, 9.2, 19.23], [2.09, 12.87, 19.73], [2.86, 11.04, 19.98], [2.86, 7.36, 19.98], [3.64, 9.2, 20.23], [0.03, 12.87, 20.72], [1.18, 7.7, 21.09], [1.18, 10.69, 21.09], [3.6, 14.37, 21.86], [3.6, 11.38, 21.86], [4.74, 9.2, 22.23], [1.13, 12.87, 22.72], [1.91, 11.04, 22.97], [1.91, 7.36, 22.97], [2.69, 9.2, 23.22], [4.24, 12.87, 23.72], [0.22, 7.7, 24.08], [0.22, 10.69, 24.08], [2.63, 14.39, 24.86], [2.63, 11.36, 24.86], [3.73, 9.2, 25.26], [0.18, 12.87, 25.69], [0.95, 11.03, 25.96], [0.94, 7.36, 25.96], [1.7, 9.19, 26.3], [3.22, 12.89, 26.67], [4.43, 7.66, 27.03], [4.44, 10.73, 27.03], [1.55, 14.4, 27.89], [1.61, 11.35, 27.85], [2.49, 9.2, 28.52], [4.21, 12.84, 28.68], [4.95, 10.99, 28.94], [4.95, 7.4, 28.94], [0.44, 9.19, 29.5], [2.2, 12.77, 29.69], [3.41, 7.62, 30.08], [3.41, 10.78, 30.09], [1.53, 6.73, 49.14], [4.12, 9.18, 48.83], [1.53, 6.73, 46.76], [1.52, 9.18, 45.77], [4.1, 6.72, 45.94], [4.11, 9.18, 44.97], [1.53, 6.72, 42.87], [4.11, 9.18, 42.53], [1.53, 6.72, 39.19], [4.11, 9.18, 38.85], [1.53, 6.72, 36.75], [1.52, 9.18, 35.57], [4.11, 6.76, 35.84], [4.07, 9.18, 34.85], [1.47, 6.6, 32.8], [4.08, 9.19, 32.12], [1.53, 1.82, 49.14], [4.12, 4.27, 48.83], [1.53, 1.82, 46.76], [1.52, 4.27, 45.77], [4.1, 1.82, 45.94], [4.11, 4.27, 44.97], [1.53, 1.82, 42.87], [4.11, 4.27, 42.53], [1.53, 1.82, 39.19], [4.11, 4.27, 38.85], [1.53, 1.82, 36.75], [1.52, 4.27, 35.79], [4.1, 1.82, 35.96], [4.08, 4.28, 35.07], [1.56, 1.82, 33.15], [4.17, 4.09, 32.57], [1.53, 11.63, 49.14], [4.12, 14.08, 48.83], [1.53, 11.63, 46.76], [1.52, 14.08, 45.77], [4.1, 11.63, 45.94], [4.11, 14.08, 44.97], [1.53, 11.63, 42.87], [4.11, 14.08, 42.53], [1.53, 11.63, 39.19], [4.11, 14.08, 38.85], [1.53, 11.63, 36.75], [1.52, 14.08, 35.79], [4.11, 11.6, 35.85], [4.08, 14.08, 35.07], [1.47, 11.77, 32.8], [4.17, 14.26, 32.57]], "relaxed_positions_A": [[3.3, 7.21, 6.86], [3.29, 3.85, 6.86], [4.43, 1.85, 7.28], [1.18, 5.52, 7.57], [1.82, 3.72, 8.04], [1.82, 14.68, 8.03], [2.48, 1.85, 8.33], [4.24, 5.53, 8.3], [5.12, 0.32, 9.08], [5.12, 3.36, 9.08], [2.25, 7.06, 9.96], [2.25, 3.98, 9.96], [3.47, 1.84, 10.32], [4.98, 5.52, 10.63], [0.56, 3.68, 10.99], [0.56, 14.71, 10.99], [1.33, 1.84, 11.27], [2.97, 5.52, 11.69], [4.04, 0.35, 12.11], [4.04, 3.33, 12.11], [1.29, 7.01, 12.88], [1.29, 4.03, 12.88], [2.44, 1.84, 13.25], [4.0, 5.52, 13.74], [4.77, 3.68, 13.99], [4.77, 0.0, 13.99], [0.38, 1.84, 14.24], [1.94, 5.52, 14.74], [3.09, 0.35, 15.1], [3.09, 3.33, 15.1], [0.34, 7.01, 15.87], [0.34, 4.03, 15.87], [1.49, 1.84, 16.24], [3.04, 5.52, 16.74], [3.82, 3.68, 16.98], [3.82, 0.0, 16.98], [4.6, 1.84, 17.23], [0.99, 5.52, 17.73], [2.13, 0.35, 18.09], [2.13, 3.33, 18.09], [4.55, 7.01, 18.87], [4.55, 4.03, 18.87], [0.53, 1.84, 19.23], [2.09, 5.52, 19.73], [2.86, 3.68, 19.98], [2.86, 0.0, 19.98], [3.64, 1.84, 20.23], [0.03, 5.52, 20.72], [1.18, 0.35, 21.09], [1.18, 3.33, 21.09], [3.6, 7.01, 21.86], [3.6, 4.03, 21.86], [4.74, 1.84, 22.23], [1.13, 5.52, 22.72], [1.91, 3.68, 22.97], [1.91, 0.0, 22.97], [2.69, 1.84, 23.22], [4.24, 5.52, 23.72], [0.22, 0.35, 24.08], [0.22, 3.33, 24.08], [2.64, 7.02, 24.85], [2.65, 4.02, 24.85], [3.73, 1.84, 25.26], [0.18, 5.52, 25.69], [0.96, 3.68, 25.96], [0.96, -0.0, 25.96], [1.71, 1.84, 26.32], [3.24, 5.52, 26.66], [4.45, 0.29, 26.99], [4.45, 3.38, 26.99], [1.67, 7.02, 27.83], [1.63, 4.01, 27.85], [2.53, 1.84, 28.6], [4.32, 5.54, 28.63], [4.98, 3.66, 28.9], [4.98, 0.01, 28.9], [0.43, 1.84, 29.35], [2.29, 5.61, 29.61], [3.45, 0.15, 30.04], [3.45, 3.53, 30.04], [3.3, 14.56, 6.86], [3.29, 11.2, 6.86], [4.43, 9.21, 7.28], [1.18, 12.88, 7.57], [1.82, 11.08, 8.04], [1.82, 7.33, 8.03], [2.48, 9.2, 8.33], [4.24, 12.88, 8.3], [5.12, 7.68, 9.08], [5.12, 10.72, 9.08], [2.25, 14.42, 9.96], [2.25, 11.33, 9.96], [3.47, 9.2, 10.32], [4.98, 12.87, 10.63], [0.56, 11.04, 10.99], [0.56, 7.36, 10.99], [1.33, 9.2, 11.27], [2.97, 12.87, 11.69], [4.04, 7.7, 12.11], [4.04, 10.69, 12.11], [1.29, 14.37, 12.88], [1.29, 11.38, 12.88], [2.44, 9.2, 13.25], [4.0, 12.87, 13.74], [4.77, 11.04, 13.99], [4.77, 7.36, 13.99], [0.38, 9.2, 14.24], [1.94, 12.87, 14.74], [3.09, 7.7, 15.1], [3.09, 10.69, 15.1], [0.34, 14.37, 15.87], [0.34, 11.38, 15.87], [1.49, 9.2, 16.24], [3.04, 12.87, 16.74], [3.82, 11.04, 16.98], [3.82, 7.36, 16.98], [4.6, 9.2, 17.23], [0.99, 12.87, 17.73], [2.13, 7.7, 18.09], [2.13, 10.69, 18.09], [4.55, 14.37, 18.87], [4.55, 11.38, 18.87], [0.53, 9.2, 19.23], [2.09, 12.87, 19.73], [2.86, 11.04, 19.98], [2.86, 7.36, 19.98], [3.64, 9.2, 20.23], [0.03, 12.87, 20.72], [1.18, 7.7, 21.09], [1.18, 10.69, 21.09], [3.6, 14.37, 21.86], [3.6, 11.38, 21.86], [4.74, 9.2, 22.23], [1.13, 12.87, 22.72], [1.91, 11.04, 22.97], [1.91, 7.36, 22.97], [2.69, 9.2, 23.22], [4.24, 12.87, 23.72], [0.22, 7.7, 24.08], [0.22, 10.69, 24.08], [2.65, 14.38, 24.85], [2.64, 11.37, 24.85], [3.74, 9.2, 25.25], [0.18, 12.87, 25.7], [0.95, 11.03, 25.96], [0.95, 7.36, 25.96], [1.71, 9.2, 26.28], [3.25, 12.87, 26.66], [4.46, 7.69, 27.05], [4.46, 10.7, 27.06], [1.63, 14.38, 27.85], [1.67, 11.37, 27.83], [2.58, 9.2, 28.47], [4.32, 12.85, 28.63], [5.06, 11.01, 28.96], [5.06, 7.38, 28.95], [0.54, 9.19, 29.48], [2.29, 12.78, 29.61], [3.45, 7.61, 29.99], [3.45, 10.78, 29.99], [1.47, 6.73, 49.05], [4.06, 9.18, 48.74], [1.47, 6.73, 46.67], [1.46, 9.18, 45.68], [4.04, 6.73, 45.85], [4.05, 9.18, 44.88], [1.47, 6.73, 42.78], [4.05, 9.18, 42.44], [1.47, 6.73, 39.1], [4.05, 9.18, 38.76], [1.47, 6.73, 36.66], [1.44, 9.18, 35.5], [4.04, 6.78, 35.84], [3.98, 9.18, 34.75], [1.32, 6.61, 32.53], [4.01, 9.19, 32.03], [1.47, 1.83, 49.05], [4.06, 4.28, 48.74], [1.47, 1.83, 46.67], [1.46, 4.28, 45.68], [4.04, 1.82, 45.85], [4.05, 4.28, 44.88], [1.47, 1.82, 42.78], [4.05, 4.28, 42.44], [1.47, 1.82, 39.1], [4.05, 4.28, 38.76], [1.47, 1.82, 36.66], [1.44, 4.28, 35.74], [4.04, 1.82, 35.92], [4.0, 4.31, 34.99], [1.42, 1.82, 33.05], [4.02, 4.11, 32.54], [1.47, 11.64, 49.05], [4.06, 14.09, 48.74], [1.47, 11.64, 46.67], [1.46, 14.09, 45.68], [4.04, 11.63, 45.85], [4.05, 14.09, 44.88], [1.47, 11.63, 42.78], [4.05, 14.09, 42.44], [1.47, 11.63, 39.1], [4.05, 14.09, 38.76], [1.47, 11.63, 36.66], [1.44, 14.09, 35.74], [4.05, 11.58, 35.84], [4.0, 14.05, 34.99], [1.32, 11.76, 32.53], [4.02, 14.25, 32.54]], "largest_force_eV_per_A": 0.039}, "notes_on_the_results": {"warnings": ["Alone, the slab of CaPtO₃ has states deep in its gap, as a face that isn't fully reconstructed does. Its bare levels, the dipole and the work may therefore be far from a real surface's, and so may the line-up where the crystals hardly bond."]}, "run_times": ["structure search with the learned potential PET-MAD and D3 (208 atoms): 1,009 s on 16 vCPUs (AMD EPYC).", "r²SCAN+rVV10 potentials and edges of a bulk crystal in our DFT code, 2 runs (8 to 10 atoms): 5 to 6 s each on 16 vCPUs (AMD EPYC).", "HSE06 band edges of a bulk crystal in our DFT code, 2 runs (8 to 10 atoms): 6 to 8 s each on 16 vCPUs (AMD EPYC).", "r²SCAN+rVV10 relaxation of a slab in our DFT code, 5 runs (48 to 208 atoms): 33 to 2,425 s each on 16 vCPUs (AMD EPYC, Intel Xeon).", "r²SCAN+rVV10 single point of a slab in our DFT code, 5 runs (48 to 208 atoms): 38 to 739 s each on 16 vCPUs (AMD EPYC)."]}